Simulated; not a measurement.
{"material": "R-3c LaCuO₃(10-14) on Fd-3m La₂Zr₂O₇(110)", "family": "metals on semiconductors and insulators", "design": {"substrate": "La2Zr2O7", "film": "LaCuO3", "fit": 1}, "method": "One abrupt interface between two stoichiometric slabs in vacuum, at 0 K, with the film strained to the substrate. Indices are on the axes of each space group's standard setting. Each crystal was relaxed beforehand in r²SCAN+rVV10 in VASP. The learned potential PET-MAD ranked its faces and endings, and with D3 chose the arrangement, and but for magnetic metals and some other magnets set the film's thinning and inner displacements and each slab's far face, which DFT holds as they are. r²SCAN+rVV10 in our DFT code (PAW, 480 eV, dipole correction) relaxed up to 6 Å on each side of the interface, and the same atoms of each slab alone, for up to three pairs of endings. The values are those of the pair with the highest work of separation less the cost of its two cuts, which is the potential's less what the bare slabs gain in DFT. Band edges are those of the unstrained bulk crystals in HSE06, plus any spin–orbit shift from r²SCAN in VASP, lined up by the atoms' potentials in each slab's middle, and followed to the interface along any field there.", "check_against_measurements": {"summary": "The barriers were compared with published measurements on 249 pairs, whatever face was measured and with a pair's two barriers related by its measured gap, and were 0.45 eV off for electrons and 0.53 for holes (root mean square), with the largest misses on wide gaps. Their differences between two substrates under one metal beat predicting none, though for electrons only narrowly without the gaps of over 5 eV, but those between two metals on one substrate didn't: they were 0.44 eV off against 0.38, though 70% of those measured at 0.2 eV or more had the right sign. The works were compared with those of 62 pairs, mostly from liquid drops on ceramics or glass and then raised by 28% (the median by which the solid metals' calculated surface energies exceed their liquids' measured surface tensions), and were 0.76 J/m² too high on average, most of all on nitrides, SiC and diamond, and their differences were worse than predicting none (1.04 against 0.54 J/m²). The dipole is unchecked. Where two metals' barriers were calculated to differ by 0.65 eV or more, the measured difference was typically a third of that, so a ranking of metals is the calculation's, and may not hold in real contacts. The 25 electron barriers that were calculated at 0.6 eV or less, with 1.5 eV or more for holes, were 0.5 eV too low on average. About a fifth of the library was added after this comparison: most of its magnets, ordered alloys and semimetals, every crystal of over 24 atoms, and those with Pr, Nd or a noble gas. Eleven electron barriers with those metals, seven of them Cr's, were then 0.77 eV off, or 0.43 without Cr on BN, which was 2.2 eV too low. Three more were stopped unfinished.", "properties": {"electron barrier": {"bar": "missed, with an error in a change of substrate of 0.63 eV, against a bar of 0.40 and 1.31 for predicting no change", "least_change_taken_as_resolved": "0.65 eV"}, "hole barrier": {"bar": "missed, with an error in a change of substrate of 0.80 eV, against a bar of 0.40 and 1.71 for predicting no change", "least_change_taken_as_resolved": "0.8 eV"}}, "failed": {"a barrier's change between two metals on one substrate": "an error of 0.44 eV, against a bar of 0.40 and 0.38 for predicting no change", "work of separation": "an error in a change of 1.04 J/m², against a bar of 0.45 and 0.54 for predicting no change"}}, "known_limit": "Against measurements of liquid metals on crystals with a gap, this method's works of separation did worse than predicting no change. They are those of ideal, clean faces, and can be many times the measured ones, above all on diamond, SiC and nitrides. Our DFT code often warns that a k-mesh, which is shifted off Γ, lacks the crystal's symmetry. For 107 bulk crystals with that warning, the HSE06 gaps were within 0.1 eV of VASP's. Its effect on the slabs is untested.", "warnings": ["Nothing tests how far the two crystals would react in time, or whether this interface could be grown. Other faces, endings or oxygen contents can give very different values."], "caution": "Some of these results are doubtful; see the notes after them.", "substrate": {"formula": "La2Zr2O7", "space_group": "Fd-3m", "lattice_lengths_A": [10.784, 10.784, 10.784], "face": "(110)", "cells_in_the_ending": 1, "outer_planes_before_relaxing": "O₂, LaZr at 0.3 Å, O₂ at 0.7 Å, La₂Zr₂O₆ at 2.2 Å (the cut goes through a plane of O₄, and leaves it partly filled, with O₂)", "on_the_relaxed_bare_face": "each element's outermost atom lies at a depth of 0.0 Å for O, 0.2 Å for La and 0.3 Å for Zr", "hse06_gap_eV": 5.55, "r2scan_rvv10_gap_without_spin_orbit_coupling_eV": 4.49, "spin_orbit_coupling_included": true, "bare_ionisation_energy_eV": 6.65, "bare_electron_affinity_eV": 1.1}, "film": {"formula": "LaCuO3", "space_group": "R-3c", "lattice_lengths_A": [5.47, 5.47, 13.144], "face": "(10-14)", "cells_in_the_ending": 1, "outer_planes_before_relaxing": "O₂, La₂Cu₂O₂ at 1.2 Å, O₄ at 2.6 Å (the cut goes through a plane of O₄, and leaves it partly filled, with O₂)", "on_the_relaxed_bare_face": "each element's outermost atom lies at a depth of 0.0 Å for O, 1.0 Å for Cu and 1.0 Å for La", "note": "The lattice lengths are the unstrained crystal's, and the bare levels the strained film's.", "bare_work_function_eV": 6.05}, "fit": "2 cells of LaCuO₃(10-14) on 1 of La₂Zr₂O₇(110), with [20-2-1] along [1-10], in 82.2 Å² and 210 atoms; the film is strained by −0.8% and −1.4% in the plane and +1.1% along its normal", "values": {"electron_barrier_eV": 4.29, "hole_barrier_eV": 1.26, "work_of_separation_J_per_m2": 0.86, "shortest_distance_across_A": 2.07, "interface_dipole_eV": 0.66}, "standard_errors": {"work_of_separation_J_per_m2": 0.02, "electron_barrier_eV": 0.04, "hole_barrier_eV": 0.04, "interface_dipole_eV": 0.04, "shortest_distance_across_A": 0.09}, "definitions": {"electron_barrier_eV": "The substrate's conduction edge less the Fermi level.", "hole_barrier_eV": "The Fermi level less the substrate's valence edge.", "work_of_separation_J_per_m2": "The energy to part the interface into two relaxed slabs, with the film still strained.", "shortest_distance_across_A": "The shortest distance between an atom of the substrate and one of the film.", "interface_dipole_eV": "How far joining raises the film's levels against the substrate's, from where a common vacuum level puts them.", "standard_errors": "Rough allowances for tied endings, a field in a slab, charge in r²SCAN's bands or a semimetal's gap on the k-mesh. They aren't statistical, and leave out the method's own error."}, "search": ["the learned potential PET-MAD, with D3's dispersion, relaxed 30 placings of 2 pairs of endings, and has a work of separation of 1.08 J/m² for this one", "La₂Zr₂O₇ ends, before relaxing and in one cell of its face, in O₂, LaZr at 0.3 Å, O₂ at 0.7 Å, La₂Zr₂O₆ at 2.2 Å (the cut goes through a plane of O₄, and leaves it partly filled, with O₂)", "LaCuO₃ ends, before relaxing and in one cell of its face, in O₂, La₂Cu₂O₂ at 1.2 Å, O₄ at 2.6 Å (the cut goes through a plane of O₄, and leaves it partly filled, with O₂)"], "other_endings": ["in the same DFT with LaCuO₃ ending in O₂, La₂Cu₂O₂ at 1.5 Å, O₄ at 2.8 Å (the cut goes through a plane of O₄, and leaves it partly filled, with O₂), which ranks 0.07 J/m² behind: electron barrier 4.21 eV, hole barrier 1.33 eV, dipole +0.74 eV and work of separation 0.90 J/m², with a bare work function of 6.05 eV for LaCuO₃ and O–Zr nearest across (its joined cell's furthest atom, of O, moved 0.74 Å)", "another pair of endings ties with the first, in this ranking or in the potential's alone, so its values could have come first"], "bonding": "shortest distance across 2.07 Å (O–Zr, the film's atom first); contacts within 1.17 times their covalent radii and 0.7 Å of both atoms' shortest: O–Zr 1.2 per nm² at 2.07 Å, La–O 2.4 per nm² at 2.46–2.47 Å, O–La 1.2 per nm² at 2.62 Å, Cu–La 1.2 per nm² at 2.96 Å", "structure": {"cell_A": [[7.625, 0.0, 0.0], [0.0, 10.784, 0.0], [0.0, 0.0, 48.0]], "symbols": "O O La Zr O O La La Zr Zr O O O O O O O O O O La La Zr Zr O O O O La La Zr Zr O O O O O O O O O O La La Zr Zr O O O O La La Zr Zr O O O O O O O O O O La La Zr Zr O O O O La La Zr Zr O O O O O O O O O O La La Zr Zr O O O O La La Zr Zr O O O O O O O O La Zr O O O O La La Cu Cu O O O O O O La La Cu Cu O O O O O O La La Cu Cu O O O O O O La La Cu Cu O O O O O O La La Cu Cu O O O O O O La La Cu Cu O O O O O O La La Cu Cu O O O O O O La La Cu Cu O O O O O O La La Cu Cu O O O O O O La La Cu Cu O O O O", "substrate_atoms": 110, "positions_from_the_learned_potential_A": [[5.93, 8.13, 7.08], [1.7, 8.14, 7.08], [3.81, 9.62, 7.31], [7.62, 9.26, 7.4], [1.49, 0.01, 7.63], [6.13, 0.01, 7.63], [1.93, 6.74, 9.08], [5.7, 6.74, 9.08], [1.81, 1.2, 9.25], [5.82, 1.2, 9.25], [3.81, 8.34, 9.12], [0.0, 5.55, 9.23], [0.0, 2.13, 9.17], [3.81, 0.68, 8.95], [0.0, 8.57, 9.24], [3.81, 5.23, 9.16], [1.6, 10.75, 10.77], [2.25, 2.71, 10.62], [5.37, 2.71, 10.62], [6.03, 10.75, 10.77], [7.62, 4.05, 10.92], [3.81, 9.31, 11.16], [7.62, 9.36, 11.15], [3.81, 4.12, 10.93], [6.03, 8.11, 11.41], [5.38, 5.39, 11.44], [2.24, 5.39, 11.43], [1.6, 8.11, 11.41], [5.72, 1.35, 12.97], [1.91, 1.35, 12.97], [5.72, 6.74, 12.97], [1.91, 6.74, 12.97], [0.0, 2.7, 12.97], [3.81, 0.0, 12.97], [3.81, 7.63, 12.97], [0.0, 5.85, 12.97], [3.81, 3.16, 12.97], [0.0, 10.32, 12.97], [5.39, 5.39, 14.55], [6.05, 8.09, 14.55], [1.58, 8.09, 14.55], [2.23, 5.39, 14.55], [3.81, 9.44, 14.88], [0.0, 4.04, 14.88], [3.81, 4.04, 14.88], [0.0, 9.44, 14.88], [2.23, 2.7, 15.2], [1.58, 0.0, 15.2], [6.05, 0.0, 15.2], [5.39, 2.7, 15.2], [1.91, 6.74, 16.78], [5.72, 6.74, 16.78], [1.91, 1.35, 16.78], [5.72, 1.35, 16.78], [3.81, 8.09, 16.78], [0.0, 5.39, 16.78], [0.0, 2.23, 16.78], [3.81, 0.46, 16.78], [0.0, 8.55, 16.78], [3.81, 4.93, 16.78], [1.58, 0.0, 18.36], [2.23, 2.7, 18.36], [5.39, 2.7, 18.36], [6.05, 0.0, 18.36], [0.0, 4.04, 18.69], [3.81, 9.44, 18.69], [0.0, 9.44, 18.69], [3.81, 4.04, 18.69], [6.05, 8.09, 19.01], [5.39, 5.39, 19.01], [2.23, 5.39, 19.01], [1.58, 8.09, 19.01], [5.72, 1.35, 20.59], [1.91, 1.35, 20.59], [5.72, 6.74, 20.59], [1.91, 6.74, 20.59], [0.0, 2.7, 20.59], [3.81, 0.0, 20.59], [3.81, 7.63, 20.59], [0.0, 5.85, 20.59], [3.81, 3.16, 20.59], [0.0, 10.32, 20.59], [5.38, 5.38, 22.11], [6.04, 8.11, 22.12], [1.59, 8.12, 22.12], [2.25, 5.39, 22.11], [3.81, 9.32, 22.44], [7.61, 4.08, 22.66], [3.82, 4.11, 22.63], [7.62, 9.33, 22.49], [2.23, 2.71, 22.87], [1.59, 10.76, 22.77], [6.02, 10.75, 22.77], [5.39, 2.71, 22.88], [1.97, 6.71, 24.54], [5.66, 6.71, 24.59], [1.79, 1.23, 24.28], [5.82, 1.21, 24.29], [3.82, 8.26, 24.35], [7.62, 5.51, 24.39], [7.62, 2.17, 24.33], [3.81, 0.7, 24.51], [7.63, 8.49, 24.36], [3.82, 5.14, 24.4], [1.47, 0.0, 25.86], [6.18, 10.78, 25.85], [3.76, 9.78, 26.28], [0.0, 9.27, 26.25], [5.8, 8.1, 26.46], [1.86, 8.08, 26.41], [0.01, 1.06, 40.92], [3.82, 2.99, 40.92], [5.66, 2.0, 39.89], [1.85, 2.05, 39.89], [3.77, 9.99, 39.96], [7.58, 10.24, 39.97], [5.67, 10.29, 39.89], [1.86, 4.56, 39.88], [7.48, 3.31, 38.85], [3.66, 0.75, 38.85], [3.95, 3.48, 38.28], [0.14, 0.58, 38.28], [1.94, 10.12, 37.21], [5.75, 10.11, 37.21], [0.02, 2.04, 37.17], [3.84, 2.01, 37.17], [1.93, 2.24, 37.2], [5.74, 1.82, 37.2], [3.69, 0.55, 35.98], [7.5, 3.5, 35.98], [0.21, 0.8, 35.69], [4.04, 3.25, 35.69], [5.78, 2.03, 34.45], [1.97, 2.02, 34.45], [3.88, 10.12, 34.45], [0.07, 10.12, 34.45], [5.78, 10.36, 34.45], [1.98, 4.48, 34.45], [7.55, 3.21, 33.29], [3.77, 0.84, 33.31], [4.09, 3.54, 32.88], [0.24, 0.55, 32.92], [2.02, 10.09, 31.77], [5.82, 10.11, 31.76], [0.12, 2.04, 31.76], [3.93, 2.06, 31.75], [2.04, 2.28, 31.77], [5.83, 1.84, 31.68], [3.75, 0.57, 30.7], [0.02, 3.51, 30.64], [0.35, 0.84, 30.15], [4.07, 3.26, 29.96], [5.94, 2.02, 29.02], [2.11, 2.02, 29.01], [4.01, 10.23, 29.1], [0.19, 10.1, 29.15], [5.9, 10.34, 29.2], [2.07, 4.56, 29.0], [0.17, 2.94, 27.97], [3.96, 0.91, 27.87], [0.01, 6.45, 40.92], [3.82, 8.38, 40.92], [5.66, 7.4, 39.89], [1.85, 7.44, 39.89], [3.77, 4.6, 39.96], [7.58, 4.85, 39.97], [5.67, 4.9, 39.89], [1.86, 9.95, 39.88], [7.48, 8.7, 38.85], [3.66, 6.14, 38.85], [3.95, 8.87, 38.28], [0.14, 5.97, 38.28], [1.94, 4.73, 37.21], [5.75, 4.72, 37.21], [0.02, 7.44, 37.17], [3.84, 7.4, 37.17], [1.93, 7.63, 37.2], [5.74, 7.21, 37.2], [3.69, 5.94, 35.98], [7.5, 8.9, 35.98], [0.21, 6.19, 35.69], [4.04, 8.64, 35.69], [5.78, 7.43, 34.45], [1.97, 7.41, 34.45], [3.88, 4.72, 34.45], [0.07, 4.72, 34.45], [5.78, 4.97, 34.45], [1.98, 9.87, 34.45], [7.59, 8.6, 33.32], [3.75, 6.22, 33.27], [4.03, 8.9, 32.91], [0.24, 5.9, 32.86], [2.04, 4.75, 31.67], [5.85, 4.74, 31.68], [0.12, 7.41, 31.74], [3.93, 7.42, 31.72], [2.02, 7.56, 31.69], [5.85, 7.24, 31.75], [3.88, 5.96, 30.58], [0.05, 8.95, 30.75], [0.21, 6.17, 29.88], [4.05, 8.63, 30.06], [5.81, 7.32, 28.91], [2.08, 7.4, 28.91], [3.97, 4.78, 28.85], [0.17, 4.59, 28.86], [5.88, 4.79, 28.88], [2.12, 9.99, 28.94], [0.06, 8.58, 28.15], [3.89, 6.33, 27.84]], "relaxed_positions_A": [[5.93, 8.13, 7.08], [1.7, 8.14, 7.08], [3.81, 9.62, 7.31], [7.62, 9.26, 7.4], [1.49, 0.01, 7.63], [6.13, 0.01, 7.63], [1.93, 6.74, 9.08], [5.7, 6.74, 9.08], [1.81, 1.2, 9.25], [5.82, 1.2, 9.25], [3.81, 8.34, 9.12], [0.0, 5.55, 9.23], [0.0, 2.13, 9.17], [3.81, 0.68, 8.95], [0.0, 8.57, 9.24], [3.81, 5.23, 9.16], [1.6, 10.75, 10.77], [2.25, 2.71, 10.62], [5.37, 2.71, 10.62], [6.03, 10.75, 10.77], [7.62, 4.05, 10.92], [3.81, 9.31, 11.16], [7.62, 9.36, 11.15], [3.81, 4.12, 10.93], [6.03, 8.11, 11.41], [5.38, 5.39, 11.44], [2.24, 5.39, 11.43], [1.6, 8.11, 11.41], [5.72, 1.35, 12.97], [1.91, 1.35, 12.97], [5.72, 6.74, 12.97], [1.91, 6.74, 12.97], [0.0, 2.7, 12.97], [3.81, 0.0, 12.97], [3.81, 7.63, 12.97], [0.0, 5.85, 12.97], [3.81, 3.16, 12.97], [0.0, 10.32, 12.97], [5.39, 5.39, 14.55], [6.05, 8.09, 14.55], [1.58, 8.09, 14.55], [2.23, 5.39, 14.55], [3.81, 9.44, 14.88], [0.0, 4.04, 14.88], [3.81, 4.04, 14.88], [0.0, 9.44, 14.88], [2.23, 2.7, 15.2], [1.58, 0.0, 15.2], [6.05, 0.0, 15.2], [5.39, 2.7, 15.2], [1.91, 6.74, 16.78], [5.72, 6.74, 16.78], [1.91, 1.35, 16.78], [5.72, 1.35, 16.78], [3.81, 8.09, 16.78], [0.0, 5.39, 16.78], [0.0, 2.23, 16.78], [3.81, 0.46, 16.78], [0.0, 8.55, 16.78], [3.81, 4.93, 16.78], [1.58, 0.0, 18.36], [2.23, 2.7, 18.36], [5.39, 2.7, 18.36], [6.05, 0.0, 18.36], [0.0, 4.04, 18.69], [3.81, 9.44, 18.69], [0.0, 9.44, 18.69], [3.81, 4.04, 18.69], [6.05, 8.09, 19.01], [5.39, 5.39, 19.01], [2.23, 5.39, 19.01], [1.58, 8.09, 19.01], [5.72, 1.35, 20.59], [1.91, 1.35, 20.59], [5.72, 6.74, 20.59], [1.91, 6.74, 20.59], [0.0, 2.7, 20.59], [3.81, 0.0, 20.59], [3.81, 7.63, 20.59], [0.0, 5.85, 20.59], [3.81, 3.16, 20.59], [0.0, 10.32, 20.59], [5.38, 5.39, 22.14], [6.04, 8.1, 22.15], [1.59, 8.1, 22.15], [2.25, 5.39, 22.14], [3.82, 9.3, 22.4], [7.62, 4.09, 22.62], [3.82, 4.11, 22.61], [7.63, 9.34, 22.45], [2.23, 2.71, 22.9], [1.6, 10.75, 22.82], [6.02, 10.75, 22.81], [5.4, 2.71, 22.89], [1.97, 6.7, 24.49], [5.67, 6.7, 24.51], [1.8, 1.25, 24.29], [5.82, 1.25, 24.29], [3.83, 8.29, 24.39], [7.63, 5.52, 24.38], [7.62, 2.17, 24.4], [3.81, 0.8, 24.62], [7.63, 8.5, 24.38], [3.82, 5.13, 24.4], [1.47, 0.0, 25.92], [6.18, 10.77, 25.88], [3.8, 9.77, 26.22], [0.01, 9.3, 26.21], [5.81, 8.07, 26.54], [1.88, 8.05, 26.5], [-0.01, 1.09, 40.97], [3.8, 3.02, 40.96], [5.64, 2.04, 39.93], [1.83, 2.08, 39.93], [3.75, 10.02, 40.01], [7.57, 10.27, 40.01], [5.66, 10.32, 39.93], [1.85, 4.59, 39.93], [7.46, 3.34, 38.9], [3.65, 0.78, 38.9], [3.94, 3.51, 38.33], [0.12, 0.61, 38.32], [1.92, 10.15, 37.25], [5.73, 10.14, 37.25], [0.01, 2.08, 37.22], [3.82, 2.04, 37.22], [1.91, 2.27, 37.24], [5.73, 1.85, 37.24], [3.67, 0.58, 36.03], [7.48, 3.54, 36.03], [0.2, 0.83, 35.74], [4.02, 3.28, 35.74], [5.77, 2.07, 34.5], [1.96, 2.05, 34.5], [3.86, 10.15, 34.5], [0.05, 10.15, 34.5], [5.76, 10.39, 34.49], [1.96, 4.51, 34.5], [7.54, 3.24, 33.33], [3.76, 0.88, 33.34], [4.07, 3.58, 32.95], [0.22, 0.57, 32.99], [2.0, 10.11, 31.8], [5.81, 10.15, 31.8], [0.1, 2.07, 31.81], [3.91, 2.09, 31.81], [2.01, 2.28, 31.83], [5.81, 1.88, 31.75], [3.77, 0.61, 30.75], [0.03, 3.55, 30.69], [0.29, 0.89, 30.21], [4.03, 3.27, 30.07], [5.9, 2.05, 29.06], [2.09, 2.05, 29.05], [3.99, 10.25, 29.13], [0.16, 10.15, 29.2], [5.87, 10.37, 29.25], [2.05, 4.59, 29.1], [0.14, 3.03, 28.02], [3.93, 0.94, 27.97], [-0.01, 6.48, 40.97], [3.8, 8.42, 40.96], [5.64, 7.43, 39.93], [1.83, 7.47, 39.93], [3.75, 4.63, 40.01], [7.57, 4.88, 40.01], [5.66, 4.93, 39.93], [1.85, 9.98, 39.93], [7.46, 8.73, 38.9], [3.65, 6.17, 38.9], [3.94, 8.9, 38.33], [0.12, 6.0, 38.32], [1.92, 4.76, 37.25], [5.73, 4.75, 37.25], [0.01, 7.47, 37.22], [3.82, 7.44, 37.22], [1.91, 7.67, 37.24], [5.73, 7.24, 37.24], [3.67, 5.97, 36.03], [7.48, 8.93, 36.03], [0.2, 6.23, 35.74], [4.02, 8.67, 35.74], [5.77, 7.46, 34.5], [1.96, 7.44, 34.5], [3.86, 4.76, 34.5], [0.05, 4.76, 34.5], [5.76, 5.0, 34.49], [1.96, 9.9, 34.5], [7.58, 8.63, 33.35], [3.74, 6.25, 33.3], [4.01, 8.93, 32.97], [0.23, 5.93, 32.93], [2.03, 4.78, 31.72], [5.83, 4.78, 31.73], [0.1, 7.43, 31.78], [3.91, 7.45, 31.76], [2.0, 7.59, 31.77], [5.83, 7.27, 31.84], [3.87, 5.99, 30.62], [0.01, 8.95, 30.77], [0.2, 6.22, 29.95], [4.06, 8.64, 30.09], [5.82, 7.37, 28.89], [2.06, 7.45, 28.89], [3.95, 4.8, 28.95], [0.16, 4.63, 28.94], [5.86, 4.8, 29.05], [2.09, 10.03, 29.14], [0.07, 8.67, 28.18], [3.9, 6.27, 27.9]], "largest_force_eV_per_A": 0.065}, "notes_on_the_results": {"warnings": ["La₂Zr₂O₇'s bare levels, and so the dipole, are those of its partly filled plane, and may be far from a real surface's. So may the line-up, where the crystals hardly bond."]}, "run_times": ["structure search with the learned potential PET-MAD and D3 (210 atoms): 484 s on 16 vCPUs (Intel Xeon).", "r²SCAN+rVV10 potentials and edges of a bulk crystal in our DFT code (22 atoms): 9 s on 16 vCPUs (AMD EPYC).", "HSE06 band edges of a bulk crystal in our DFT code (22 atoms): 13 s on 60 vCPUs (AMD EPYC).", "r²SCAN+rVV10 relaxation of a slab in our DFT code, 5 runs (100 to 210 atoms): 91 to 2,993 s each on 16 vCPUs (AMD EPYC, Intel Xeon).", "r²SCAN+rVV10 single point of a slab in our DFT code, 2 runs (210 atoms): 233 to 322 s each on 60 vCPUs (AMD EPYC).", "r²SCAN+rVV10 single point of a slab in our DFT code, 3 runs (100 to 110 atoms): 91 to 386 s each on 16 vCPUs (AMD EPYC, Intel Xeon)."]}